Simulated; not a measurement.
{"series": "Thermal ALD on C54-TiSi₂(131) from TiCl4", "what_changes": "the co-reactant", "about": "These values are gathered from the members' own records, and the series may have further members that aren't given here. A pair of members is compared in the methods that have both. The methods disagree on it if two put it in opposite orders, each by more than any stated margin, and it's otherwise too close to tell if one is within that margin. Signs are counted likewise. A percentage is null where the mean size is within the margin. Agreement between methods doesn't show that they're right.", "quantities": [{"quantity": "the lowest temperature at which the film grows, limited or not, in K", "methods_and_checks": ["Our own mean-field simulations of thermal ALD on one face of the film, every 25 °C from 50 to 650 °C, with rate constants from plane-wave DFT: rev-vdW-DF2's structures and vibrations, and each functional's single points. The model has only the film's own surface and buries free carbon only where a quantity says so, so it can miss the decomposition that ends a real window. It assumes that by-products never return, so that an uphill cycle can run, that a dose of Si or B limits itself, and that just one layer of a compound film can react in a cycle, and mixes freely. It also assumes that H and a co-reactant's own species don't crowd the precursor's, though in DFT's layers they do. Many windows rest on that, so a note gives rev-vdW-DF2's value with shared crowding where it differs. Each cycle has its own list of steps, whose choice can change a carbon-bearing precursor's growth hundreds of times, and decide whether there is any. A full layer can jam, since a step's products need their whole size in it, which can give a false lack of growth. Growth can be very sensitive to those sizes: making one residue 7% smaller cut one cycle's a hundredfold, and giving fragments that differ only in H their own sizes, in place of one, moved some onsets by over 200 K, in several functionals alike. Growth counts as the film's where it's near its composition, the precursor doesn't go on depositing with its residues, and no one foreign solid stays favoured, with over one atom a nm² of its foreign elements on the face, through all the doses (in unlimited growth, the precursor's) of the last cycle, or of most of the last ones where they swing. One usually is after some dose, so a real film may be impure. Growth doesn't count as self-limited where a longer dose of the precursor, or of a co-reactant with Al or Zn, was found to raise the deposit steeply, to several layers. All four functionals put every checked deposition from a halide, a carbonyl or RuO4 too far uphill, by about half of its enthalpy's mean size, so a lack of growth, or etching, may be false even where they agree. This model missed our pass mark against published processes (70% of each outcome right, and temperatures within 50 K, better than guessing their median and 75% in order). So did an earlier version, whose cases guided its changes. It ran at its own doses, on flat faces, and is fitted to no case, but wasn't built blind to any. Growth counted, self-limited or not, at any temperature that the paper tried, unless one foreign solid stayed favoured. The figures are rev-vdW-DF2's. Its new cases are too few for a pass. Of 6 processes that grew the metal, it grew it in 3, but all of those are just old cases with one more dose. In 6 that grew an oxide or a nitride, it grew no metal, but nothing else either. For 7 precursors, its temperatures of decomposition were a mean 219 K from the published ones (42% of the absolute temperature; +162 K with its sign), or 120 K (23%; +40 K) if their carbon can become graphite, against 85 K for guessing their median. Many of the published ones are only upper bounds, and one is disputed. On the old cases, which are no test of the changes, it grew the metal in 19 of the 24 that did (RPBE in 4, and rev-vdW-DF2 in 2 if every adsorbate crowds every other), and wrongly in 3 of the 11 that didn't. It was off by 78 K (16%; +58 K) in 18 lowest reported temperatures of growth, against 47 K for guessing, and by 267 K (50%; +255 K) in 8 of decomposition, or 126 K (24%; +37 K) with graphite, against 86 K. Temperatures outside 50 to 650 °C count as those ends, and without graphite 9 of the 15 precursors didn't decompose below 650 °C. Most of the processes that grew the metal burn the ligands of Ru, Rh or Ir, and none confirms the model's growth from a chloride, or of a silicide or an aluminide. The model also missed our pass mark on published processes for Co, Cu, Ni, Pt, W and four nitrides, with no silicide or aluminide among them. They were listed beforehand, but the model was then changed after runs on closely related cycles, and a few weren't calculated. In rev-vdW-DF2 it grew the metal in 13 of 15 that did (7 if every adsorbate crowds every other, and 4 in RPBE), though two of those were only a Cu precursor's own decomposition. The count stayed at 13 until more of nitrogen's steps were added, which made it 14, but that came after these results had been seen, so the gain is no test. It grew the metal in just 2 of 12 more that had been set aside as poorer tests. It grew a conducting nitride in 2 of 10 that did, and only from 450 °C. Of 28 that gave an oxide, another nitride or nothing, it wrongly grew the conductor in 11 (4 with that crowding), and nothing in 14. With O₂ or O₃ as the only co-reactant, all 12 processes of Co, Cu, Ni and W really gave oxides, but it gave the metal in 7. It was off by a mean 122 K (23% of the absolute temperature; +89 K with its sign) in 11 lowest reported temperatures of growth, most of all on the nitrides, against 79 K for guessing their median. In 11 temperatures of decomposition, many only bounds and none on Cu or Ni, it was off by 264 K (51%; +264 K), or 135 K (26%; +84 K) with graphite, against 66 K. Those figures count as 650 °C the 2 that didn't grow below that, and the 7 that didn't decompose (1 with graphite)."], "members": [{"member": "Si2Cl6 and then H2", "note": "None up to 923 K in rev-vdW-DF2, r²SCAN+rVV10, optB88-vdW and RPBE. TiCl3 leaves as fast as its vapour pressure in the model allows at 200 to 225 °C in r²SCAN+rVV10; 225 °C in optB88-vdW. That rate is an upper bound, and the pressure can be several powers of ten off, so any etching, onset or end of growth there is unsure."}, {"member": "Si2H6", "note": "None up to 923 K in r²SCAN+rVV10 and optB88-vdW. With shared crowding, 673 K. Whether the film grows up to 400 °C in rev-vdW-DF2 is reversed if a metal atom can join or leave the film with one halogen, as at a kink. Near or below the simulated amounts of Si*, DFT's layers rebuild the face or react, so their saturation is unsure, and a real face may go on reacting.", "rev-vdW-DF2": 698.0, "RPBE": 623.0}, {"member": "Si3H8", "note": "None up to 923 K in r²SCAN+rVV10 and optB88-vdW. With shared crowding, 673 K. Whether the film grows up to 400 °C in rev-vdW-DF2 is reversed if a metal atom can join or leave the film with one halogen, as at a kink.", "rev-vdW-DF2": 723.0, "RPBE": 623.0}, {"member": "SiCl4 and then H2", "note": "None up to 923 K in rev-vdW-DF2, r²SCAN+rVV10, optB88-vdW and RPBE. TiCl3 leaves as fast as its vapour pressure in the model allows at 200 to 225 °C in r²SCAN+rVV10. That rate is an upper bound, and the pressure can be several powers of ten off, so any etching, onset or end of growth there is unsure."}, {"member": "SiH2Cl2", "note": "None up to 923 K in rev-vdW-DF2, r²SCAN+rVV10, optB88-vdW and RPBE. Whether the film grows up to 400 °C in rev-vdW-DF2 is reversed if a metal atom can join or leave the film with one halogen, as at a kink. Near or below the simulated amounts of Si*, DFT's layers rebuild the face or react, so their saturation is unsure, and a real face may go on reacting."}, {"member": "SiH2I2", "note": "None up to 923 K in r²SCAN+rVV10. Whether the film grows up to 400 °C in rev-vdW-DF2 is reversed if a metal atom can join or leave the film with one halogen, as at a kink.", "rev-vdW-DF2": 698.0, "optB88-vdW": 773.0, "RPBE": 623.0}, {"member": "SiH3CH3", "note": "None up to 923 K in rev-vdW-DF2, r²SCAN+rVV10, optB88-vdW and RPBE. With shared crowding, 673 K. Up to 400 °C the film is etched as TiCl3 in only some functionals (400 °C in RPBE), so that may be their error. Near or below the simulated amounts of Si*, DFT's layers rebuild the face or react, so their saturation is unsure, and a real face may go on reacting."}, {"member": "SiH3Cl", "note": "None up to 923 K in r²SCAN+rVV10. With shared crowding, none. Whether the film grows up to 400 °C in rev-vdW-DF2 is reversed if a metal atom can join or leave the film with one halogen, as at a kink. Near or below the simulated amounts of Si*, DFT's layers rebuild the face or react, so their saturation is unsure, and a real face may go on reacting.", "rev-vdW-DF2": 698.0, "optB88-vdW": 698.0, "RPBE": 623.0}, {"member": "SiH3N(CH3)2", "note": "None up to 923 K in rev-vdW-DF2, r²SCAN+rVV10 and optB88-vdW. With shared crowding, 673 K. Near or below the simulated amounts of Si*, DFT's layers rebuild the face or react, so their saturation is unsure, and a real face may go on reacting.", "RPBE": 623.0}, {"member": "SiH4", "note": "None up to 923 K in r²SCAN+rVV10. With shared crowding, 673 K. Whether the film grows up to 400 °C in rev-vdW-DF2 is reversed if a metal atom can join or leave the film with one halogen, as at a kink. Near or below the simulated amounts of Si*, DFT's layers rebuild the face or react, so their saturation is unsure, and a real face may go on reacting.", "rev-vdW-DF2": 698.0, "optB88-vdW": 698.0, "RPBE": 623.0}, {"member": "SiH4 and then H2", "note": "Near or below the simulated amounts of Si*, DFT's layers rebuild the face or react, so their saturation is unsure, and a real face may go on reacting.", "rev-vdW-DF2": 673.0, "r²SCAN+rVV10": 698.0, "optB88-vdW": 673.0, "RPBE": 598.0}, {"member": "SiHCl3 and then H2", "note": "None up to 923 K in rev-vdW-DF2, r²SCAN+rVV10, optB88-vdW and RPBE. TiCl3 leaves as fast as its vapour pressure in the model allows at 200 °C in r²SCAN+rVV10. That rate is an upper bound, and the pressure can be several powers of ten off, so any etching, onset or end of growth there is unsure."}], "agreement": {"all methods but RPBE": {"on_each_member's_sign": {"agree": 4, "disagree": 0}, "on_each_pair's_order": {"agree": 0, "disagree": 0, "too_close_to_tell": 6}}, "all methods": {"on_each_member's_sign": {"agree": 6, "disagree": 0}, "on_each_pair's_order": {"agree": 0, "disagree": 0, "too_close_to_tell": 15}}, "optB88-vdW against rev-vdW-DF2": {"on_each_member's_sign": {"agree": 4, "disagree": 0}, "on_each_pair's_order": {"agree": 0, "disagree": 0, "too_close_to_tell": 6}, "mean_difference": 18.8, "mean_absolute_difference_as_percent_of_the_mean_size": 2.7, "mean_absolute_difference_in_changes_between_members_as_percent_of_their_mean_size": null}, "RPBE against rev-vdW-DF2": {"on_each_member's_sign": {"agree": 6, "disagree": 0}, "on_each_pair's_order": {"agree": 0, "disagree": 0, "too_close_to_tell": 15}, "mean_difference": -79.2, "mean_absolute_difference_as_percent_of_the_mean_size": 11.3, "mean_absolute_difference_in_changes_between_members_as_percent_of_their_mean_size": null}}}, {"quantity": "the width of the film's window of self-limited growth up to 400 °C, in K (25 for each temperature in it)", "methods_and_checks": ["Our own mean-field simulations of thermal ALD on one face of the film, every 25 °C from 50 to 650 °C, with rate constants from plane-wave DFT: rev-vdW-DF2's structures and vibrations, and each functional's single points. The model has only the film's own surface and buries free carbon only where a quantity says so, so it can miss the decomposition that ends a real window. It assumes that by-products never return, so that an uphill cycle can run, that a dose of Si or B limits itself, and that just one layer of a compound film can react in a cycle, and mixes freely. It also assumes that H and a co-reactant's own species don't crowd the precursor's, though in DFT's layers they do. Many windows rest on that, so a note gives rev-vdW-DF2's value with shared crowding where it differs. Each cycle has its own list of steps, whose choice can change a carbon-bearing precursor's growth hundreds of times, and decide whether there is any. A full layer can jam, since a step's products need their whole size in it, which can give a false lack of growth. Growth can be very sensitive to those sizes: making one residue 7% smaller cut one cycle's a hundredfold, and giving fragments that differ only in H their own sizes, in place of one, moved some onsets by over 200 K, in several functionals alike. Growth counts as the film's where it's near its composition, the precursor doesn't go on depositing with its residues, and no one foreign solid stays favoured, with over one atom a nm² of its foreign elements on the face, through all the doses (in unlimited growth, the precursor's) of the last cycle, or of most of the last ones where they swing. One usually is after some dose, so a real film may be impure. Growth doesn't count as self-limited where a longer dose of the precursor, or of a co-reactant with Al or Zn, was found to raise the deposit steeply, to several layers. All four functionals put every checked deposition from a halide, a carbonyl or RuO4 too far uphill, by about half of its enthalpy's mean size, so a lack of growth, or etching, may be false even where they agree. This model missed our pass mark against published processes (70% of each outcome right, and temperatures within 50 K, better than guessing their median and 75% in order). So did an earlier version, whose cases guided its changes. It ran at its own doses, on flat faces, and is fitted to no case, but wasn't built blind to any. Growth counted, self-limited or not, at any temperature that the paper tried, unless one foreign solid stayed favoured. The figures are rev-vdW-DF2's. Its new cases are too few for a pass. Of 6 processes that grew the metal, it grew it in 3, but all of those are just old cases with one more dose. In 6 that grew an oxide or a nitride, it grew no metal, but nothing else either. For 7 precursors, its temperatures of decomposition were a mean 219 K from the published ones (42% of the absolute temperature; +162 K with its sign), or 120 K (23%; +40 K) if their carbon can become graphite, against 85 K for guessing their median. Many of the published ones are only upper bounds, and one is disputed. On the old cases, which are no test of the changes, it grew the metal in 19 of the 24 that did (RPBE in 4, and rev-vdW-DF2 in 2 if every adsorbate crowds every other), and wrongly in 3 of the 11 that didn't. It was off by 78 K (16%; +58 K) in 18 lowest reported temperatures of growth, against 47 K for guessing, and by 267 K (50%; +255 K) in 8 of decomposition, or 126 K (24%; +37 K) with graphite, against 86 K. Temperatures outside 50 to 650 °C count as those ends, and without graphite 9 of the 15 precursors didn't decompose below 650 °C. Most of the processes that grew the metal burn the ligands of Ru, Rh or Ir, and none confirms the model's growth from a chloride, or of a silicide or an aluminide. The model also missed our pass mark on published processes for Co, Cu, Ni, Pt, W and four nitrides, with no silicide or aluminide among them. They were listed beforehand, but the model was then changed after runs on closely related cycles, and a few weren't calculated. In rev-vdW-DF2 it grew the metal in 13 of 15 that did (7 if every adsorbate crowds every other, and 4 in RPBE), though two of those were only a Cu precursor's own decomposition. The count stayed at 13 until more of nitrogen's steps were added, which made it 14, but that came after these results had been seen, so the gain is no test. It grew the metal in just 2 of 12 more that had been set aside as poorer tests. It grew a conducting nitride in 2 of 10 that did, and only from 450 °C. Of 28 that gave an oxide, another nitride or nothing, it wrongly grew the conductor in 11 (4 with that crowding), and nothing in 14. With O₂ or O₃ as the only co-reactant, all 12 processes of Co, Cu, Ni and W really gave oxides, but it gave the metal in 7. It was off by a mean 122 K (23% of the absolute temperature; +89 K with its sign) in 11 lowest reported temperatures of growth, most of all on the nitrides, against 79 K for guessing their median. In 11 temperatures of decomposition, many only bounds and none on Cu or Ni, it was off by 264 K (51%; +264 K), or 135 K (26%; +84 K) with graphite, against 66 K. Those figures count as 650 °C the 2 that didn't grow below that, and the 7 that didn't decompose (1 with graphite)."], "members": [{"member": "Si2Cl6 and then H2", "note": "TiCl3 leaves as fast as its vapour pressure in the model allows at 200 to 225 °C in r²SCAN+rVV10; 225 °C in optB88-vdW. That rate is an upper bound, and the pressure can be several powers of ten off, so any etching, onset or end of growth there is unsure.", "rev-vdW-DF2": 0.0, "r²SCAN+rVV10": 0.0, "optB88-vdW": 0.0, "RPBE": 0.0}, {"member": "Si2H6", "note": "With shared crowding, 25 K. Whether the film grows up to 400 °C in rev-vdW-DF2 is reversed if a metal atom can join or leave the film with one halogen, as at a kink. Near or below the simulated amounts of Si*, DFT's layers rebuild the face or react, so their saturation is unsure, and a real face may go on reacting.", "rev-vdW-DF2": 0.0, "r²SCAN+rVV10": 0.0, "optB88-vdW": 0.0}, {"member": "Si3H8", "note": "With shared crowding, 25 K. Whether the film grows up to 400 °C in rev-vdW-DF2 is reversed if a metal atom can join or leave the film with one halogen, as at a kink.", "rev-vdW-DF2": 0.0, "r²SCAN+rVV10": 0.0, "optB88-vdW": 0.0}, {"member": "SiCl4 and then H2", "note": "TiCl3 leaves as fast as its vapour pressure in the model allows at 200 to 225 °C in r²SCAN+rVV10. That rate is an upper bound, and the pressure can be several powers of ten off, so any etching, onset or end of growth there is unsure.", "rev-vdW-DF2": 0.0, "r²SCAN+rVV10": 0.0, "optB88-vdW": 0.0, "RPBE": 0.0}, {"member": "SiH2Cl2", "note": "Whether the film grows up to 400 °C in rev-vdW-DF2 is reversed if a metal atom can join or leave the film with one halogen, as at a kink. Near or below the simulated amounts of Si*, DFT's layers rebuild the face or react, so their saturation is unsure, and a real face may go on reacting.", "rev-vdW-DF2": 0.0, "r²SCAN+rVV10": 0.0, "optB88-vdW": 0.0, "RPBE": 0.0}, {"member": "SiH2I2", "note": "Whether the film grows up to 400 °C in rev-vdW-DF2 is reversed if a metal atom can join or leave the film with one halogen, as at a kink.", "rev-vdW-DF2": 0.0, "r²SCAN+rVV10": 0.0, "optB88-vdW": 0.0}, {"member": "SiH3CH3", "note": "With shared crowding, 25 K. Up to 400 °C the film is etched as TiCl3 in only some functionals (400 °C in RPBE), so that may be their error. Near or below the simulated amounts of Si*, DFT's layers rebuild the face or react, so their saturation is unsure, and a real face may go on reacting.", "rev-vdW-DF2": 0.0, "r²SCAN+rVV10": 0.0, "optB88-vdW": 0.0, "RPBE": 0.0}, {"member": "SiH3Cl", "note": "Whether the film grows up to 400 °C in rev-vdW-DF2 is reversed if a metal atom can join or leave the film with one halogen, as at a kink. Near or below the simulated amounts of Si*, DFT's layers rebuild the face or react, so their saturation is unsure, and a real face may go on reacting.", "rev-vdW-DF2": 0.0, "r²SCAN+rVV10": 0.0, "optB88-vdW": 0.0}, {"member": "SiH3N(CH3)2", "note": "With shared crowding, 25 K. Near or below the simulated amounts of Si*, DFT's layers rebuild the face or react, so their saturation is unsure, and a real face may go on reacting.", "rev-vdW-DF2": 0.0, "r²SCAN+rVV10": 0.0, "optB88-vdW": 0.0}, {"member": "SiH4", "note": "With shared crowding, 25 K. Whether the film grows up to 400 °C in rev-vdW-DF2 is reversed if a metal atom can join or leave the film with one halogen, as at a kink. Near or below the simulated amounts of Si*, DFT's layers rebuild the face or react, so their saturation is unsure, and a real face may go on reacting.", "rev-vdW-DF2": 0.0, "r²SCAN+rVV10": 0.0, "optB88-vdW": 0.0}, {"member": "SiH4 and then H2", "note": "Near or below the simulated amounts of Si*, DFT's layers rebuild the face or react, so their saturation is unsure, and a real face may go on reacting.", "r²SCAN+rVV10": 0.0}, {"member": "SiHCl3 and then H2", "note": "TiCl3 leaves as fast as its vapour pressure in the model allows at 200 °C in r²SCAN+rVV10. That rate is an upper bound, and the pressure can be several powers of ten off, so any etching, onset or end of growth there is unsure.", "rev-vdW-DF2": 0.0, "r²SCAN+rVV10": 0.0, "optB88-vdW": 0.0, "RPBE": 0.0}]}]}